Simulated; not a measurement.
{"material": "P6₃mc AlN(10-10) on I4₁/a BaAu₂O₄(100)", "family": "junctions of semiconductors and insulators", "design": {"substrate": "BaAu2O4", "film": "AlN", "fit": 1}, "method": "One abrupt interface between two stoichiometric slabs in vacuum, at 0 K, with the film strained to the substrate. Indices are on the axes of each space group's standard setting. Each crystal was relaxed beforehand in r²SCAN+rVV10 in VASP. The learned potential PET-MAD ranked its faces and endings, and with D3 chose the arrangement, and but for magnetic metals and some other magnets set the film's thinning and inner displacements and each slab's far face, which DFT holds as they are. r²SCAN+rVV10 in our DFT code (PAW, 480 eV, dipole correction) relaxed up to 6 Å on each side of the interface, and the same atoms of each slab alone, for up to three pairs of endings. The values are those of the pair with the highest work of separation less the cost of its two cuts, which is the potential's less what the bare slabs gain in DFT. Band edges are those of the unstrained bulk crystals in HSE06, plus any spin–orbit shift from r²SCAN in VASP, lined up by the atoms' potentials in each slab's middle, and followed to the interface along any field there.", "check_against_measurements": {"summary": "The valence offsets were compared with published measurements on 103 pairs, whatever face was measured, and the conduction offsets on 40, many of them derived from measured gaps. They were 0.91 and 0.93 eV off (root mean square). Half of the valence offsets were within 0.38 eV, but 19 missed by over 1 eV, and the worst by 3.9 eV. Sorted afterwards, those with a face that is said to be made neutral by a partly filled plane, or with a warning of a field, did no better than predicting no change, and those with a gap of over 6 eV were about 1.2 eV off. The work and the dipole are unchecked. About a fifth of the library was added after this comparison: most of its magnets, ordered alloys and semimetals, every crystal of over 24 atoms, and those with Pr, Nd or a noble gas.", "properties": {"valence offset": {"bar": "missed, with a mean error in a change of 0.92 eV, against a bar of 0.35 and 1.76 for predicting no change", "least_change_taken_as_resolved": "0.95 eV"}, "conduction offset": {"bar": "missed, with a mean error in a change of 0.70 eV, against a bar of 0.35 and 1.42 for predicting no change", "least_change_taken_as_resolved": "0.95 eV"}}}, "known_limit": "Our DFT code often warns that a k-mesh, which is shifted off Γ, lacks the crystal's symmetry. For 107 bulk crystals with that warning, the HSE06 gaps were within 0.1 eV of VASP's. Its effect on the slabs is untested.", "warnings": ["Nothing tests how far the two crystals would react in time, or whether this interface could be grown. Other faces, endings or oxygen contents can give very different values."], "caution": "Some of these results are doubtful; see the notes after them.", "substrate": {"formula": "BaAu2O4", "space_group": "I4_1/a", "lattice_lengths_A": [6.426, 6.426, 10.284], "face": "(100)", "cells_in_the_ending": 1, "outer_planes_before_relaxing": "O, AuO₂ at 0.7 Å, O at 1.3 Å, Ba₂Au₂ at 2.3 Å (the cut goes through a plane of O₂, and leaves it partly filled, with O)", "on_the_relaxed_bare_face": "each element's outermost atom lies at a depth of 0.0 Å for O, 0.1 Å for Au and 1.3 Å for Ba", "hse06_gap_eV": 3.01, "r2scan_rvv10_gap_without_spin_orbit_coupling_eV": 1.83, "spin_orbit_coupling_included": true, "bare_ionisation_energy_eV": 7.32, "bare_electron_affinity_eV": 4.32}, "film": {"formula": "AlN", "space_group": "P6_3mc", "lattice_lengths_A": [3.102, 3.102, 4.972], "face": "(10-10)", "cells_in_the_ending": 1, "outer_planes_before_relaxing": "AlN, AlN at 0.9 Å, AlN at 2.7 Å", "on_the_relaxed_bare_face": "each element's outermost atom lies at a depth of 0.0 Å for N and 0.1 Å for Al", "note": "The lattice lengths are the unstrained crystal's, and the bare levels the strained film's.", "hse06_gap_eV": 5.64, "r2scan_rvv10_gap_without_spin_orbit_coupling_eV": 4.88, "spin_orbit_coupling_included": false, "bare_ionisation_energy_eV": 6.94, "bare_electron_affinity_eV": 1.3}, "fit": "4 cells of AlN(10-10) on 1 of BaAu₂O₄(100), with [1-210] along [010], in 66.1 Å² and 196 atoms; the film is strained by +3.6% and +3.4% in the plane and −1.8% along its normal", "values": {"valence_offset_eV": -0.25, "conduction_offset_eV": 2.39, "work_of_separation_J_per_m2": 2.54, "shortest_distance_across_A": 1.72, "interface_dipole_eV": -0.63, "alignment": "straddling (type I), with the lower conduction edge in BaAu₂O₄ and the higher valence edge in BaAu₂O₄"}, "standard_errors": {}, "definitions": {"valence_offset_eV": "The film's valence edge less the substrate's.", "conduction_offset_eV": "The film's conduction edge less the substrate's.", "work_of_separation_J_per_m2": "The energy to part the interface into two relaxed slabs, with the film still strained.", "shortest_distance_across_A": "The shortest distance between an atom of the substrate and one of the film.", "interface_dipole_eV": "How far joining raises the film's levels against the substrate's, from where a common vacuum level puts them."}, "search": ["the learned potential PET-MAD, with D3's dispersion, relaxed 48 placings of 3 pairs of endings, and has a work of separation of 2.67 J/m² for this one", "BaAu₂O₄ ends, before relaxing and in one cell of its face, in O, AuO₂ at 0.7 Å, O at 1.3 Å, Ba₂Au₂ at 2.3 Å (the cut goes through a plane of O₂, and leaves it partly filled, with O)", "AlN ends, before relaxing and in one cell of its face, in AlN, AlN at 0.9 Å, AlN at 2.7 Å"], "other_endings": ["in the same DFT with BaAu₂O₄ ending in AuO₂, O₂ at 0.8 Å, Ba₂Au₂ at 1.7 Å, O₂ at 2.7 Å (the cut goes through a plane of Au₂O₄, and leaves it partly filled, with AuO₂), which ranks 0.21 J/m² behind: valence offset +0.28 eV, conduction offset +2.92 eV, dipole +0.31 eV and work of separation 2.26 J/m², with a bare ionisation energy of 6.91 eV for BaAu₂O₄ and N–O nearest across (its joined cell's furthest atom, of Au, moved 1.29 Å; less sure, for a field in a slab, next to no gap in the joined cell, states deep in a bare slab's gap, a rearranged joined cell and a rearranged bare slab)", "in the same DFT with BaAu₂O₄ ending in AuO₂, O₂ at 0.8 Å, Ba₂Au₂ at 1.7 Å, O₂ at 2.7 Å (the cut goes through a plane of Au₂O₄, and leaves it partly filled, with AuO₂), which ranks 0.50 J/m² behind: valence offset −0.10 eV, conduction offset +2.54 eV, dipole −0.37 eV and work of separation 2.00 J/m², with a bare ionisation energy of 7.21 eV for BaAu₂O₄ and Al–O nearest across (its joined cell's furthest atom, of O, moved 2.65 Å; less sure, for a field in a slab, next to no gap in the joined cell, states deep in a bare slab's gap, a rearranged joined cell and a rearranged bare slab)"], "bonding": "shortest distance across 1.72 Å (Al–O, the film's atom first); contacts within 1.17 times their covalent radii and 0.7 Å of both atoms' shortest: Al–O 6.1 per nm² at 1.72–1.80 Å, N–Au 6.1 per nm² at 2.16–2.31 Å, Al–Au 1.5 per nm² at 2.30 Å, Al–Ba 1.5 per nm² at 3.60 Å", "structure": {"cell_A": [[6.426, 0.0, 0.0], [0.0, 10.284, 0.0], [0.0, 0.0, 50.4]], "symbols": "O O Au O O Ba Ba Au Au O O O O Au Au O O O O Ba Ba Au Au O O O O Au Au O O O O Ba Ba Au Au O O O O Au Au O O O O Ba Ba Au Au O O O O Au Au O O O O Ba Ba Au Au O O O O Au Au O O O O Ba Ba Au Au O O Au O O Al N Al N Al N Al N Al N Al N Al N Al N Al N Al N Al N Al N Al N Al N Al N Al N Al N Al N Al N Al N Al N Al N Al N Al N Al N Al N Al N Al N Al N Al N Al N Al N Al N Al N Al N Al N Al N Al N Al N Al N Al N Al N Al N Al N Al N Al N Al N Al N Al N Al N Al N Al N Al N Al N Al N Al N", "substrate_atoms": 84, "positions_from_the_learned_potential_A": [[5.11, 4.58, 6.73], [4.98, 7.46, 6.79], [6.4, 6.02, 6.89], [1.28, 4.58, 6.93], [1.47, 7.35, 7.13], [0.04, 2.8, 8.09], [3.25, 5.45, 8.08], [1.49, 8.95, 8.25], [4.61, 8.67, 8.26], [1.51, 0.54, 9.03], [4.76, 7.2, 9.62], [2.24, 3.08, 9.75], [5.59, 4.65, 9.86], [3.2, 1.33, 9.78], [0.09, 6.41, 10.04], [4.19, 9.87, 9.86], [0.97, 8.21, 10.1], [4.91, 2.13, 10.49], [1.82, 5.62, 10.59], [3.2, 7.76, 11.59], [6.4, 0.08, 11.41], [4.83, 3.86, 11.51], [1.64, 3.85, 11.5], [4.71, 5.62, 12.46], [1.49, 2.09, 12.46], [5.48, 8.19, 13.01], [2.27, 9.8, 13.01], [0.0, 6.43, 13.12], [3.21, 1.29, 13.12], [0.95, 4.66, 13.23], [4.16, 3.05, 13.23], [1.72, 7.23, 13.78], [4.93, 0.48, 13.78], [6.43, 2.57, 14.73], [3.21, 5.14, 14.73], [1.61, 9.0, 14.73], [4.82, 9.0, 14.73], [1.49, 0.48, 15.67], [4.71, 7.23, 15.67], [2.27, 3.05, 16.22], [5.48, 4.66, 16.22], [3.21, 1.29, 16.33], [0.0, 6.43, 16.33], [4.16, 9.8, 16.45], [0.95, 8.19, 16.45], [4.93, 2.09, 16.99], [1.72, 5.62, 16.99], [3.21, 7.71, 17.94], [0.0, 0.0, 17.94], [4.82, 3.86, 17.94], [1.61, 3.86, 17.94], [4.71, 5.62, 18.89], [1.49, 2.09, 18.89], [5.48, 8.19, 19.43], [2.27, 9.8, 19.43], [0.0, 6.43, 19.55], [3.21, 1.29, 19.55], [0.95, 4.66, 19.66], [4.16, 3.05, 19.66], [1.72, 7.23, 20.21], [4.93, 0.48, 20.21], [6.41, 2.51, 21.18], [3.19, 4.89, 21.2], [1.52, 9.0, 21.13], [4.8, 9.02, 21.11], [1.37, 0.42, 22.21], [4.77, 7.12, 21.76], [1.87, 3.07, 22.96], [4.67, 5.21, 23.55], [3.03, 1.4, 22.82], [6.15, 6.43, 23.03], [4.13, 9.95, 22.81], [0.7, 8.19, 22.76], [4.64, 2.57, 23.09], [1.31, 5.57, 23.91], [3.01, 7.37, 23.55], [6.27, 10.19, 24.47], [4.72, 3.64, 24.82], [1.47, 3.82, 24.86], [1.52, 1.93, 25.47], [1.55, 7.85, 25.58], [3.09, 9.12, 26.02], [4.73, 1.82, 25.55], [4.58, 7.77, 25.51], [3.09, 3.99, 43.52], [3.09, 2.22, 43.67], [1.49, 1.58, 43.0], [1.49, 9.91, 42.98], [1.49, 4.09, 41.11], [1.49, 2.17, 41.12], [6.31, 1.55, 40.3], [6.31, 9.88, 40.32], [3.09, 4.1, 38.52], [3.1, 2.16, 38.51], [1.49, 1.53, 37.66], [1.49, 9.87, 37.67], [1.49, 4.1, 35.88], [1.49, 2.16, 35.87], [6.31, 1.53, 35.02], [6.31, 9.87, 35.04], [3.09, 4.1, 33.25], [3.1, 2.16, 33.23], [1.49, 1.53, 32.38], [1.49, 9.87, 32.4], [1.48, 4.11, 30.56], [1.48, 2.18, 30.61], [6.32, 1.54, 29.75], [6.31, 9.86, 29.75], [3.09, 4.13, 27.79], [3.09, 2.23, 28.02], [1.53, 1.58, 27.17], [1.59, 9.96, 27.33], [3.09, 9.13, 43.52], [3.09, 7.36, 43.67], [1.49, 6.72, 43.0], [1.49, 4.77, 42.98], [1.49, 9.23, 41.11], [1.49, 7.31, 41.12], [6.31, 6.69, 40.3], [6.31, 4.74, 40.32], [3.09, 9.24, 38.52], [3.1, 7.3, 38.51], [1.49, 6.67, 37.66], [1.49, 4.73, 37.67], [1.49, 9.24, 35.88], [1.49, 7.3, 35.87], [6.31, 6.67, 35.02], [6.31, 4.73, 35.04], [3.09, 9.24, 33.25], [3.1, 7.3, 33.23], [1.49, 6.67, 32.38], [1.49, 4.73, 32.4], [1.46, 9.23, 30.65], [1.48, 7.29, 30.59], [6.3, 6.66, 29.69], [6.3, 4.73, 29.65], [3.1, 9.19, 28.32], [3.09, 7.24, 28.0], [1.48, 6.72, 26.99], [1.46, 4.74, 26.88], [6.31, 3.99, 43.52], [6.31, 2.22, 43.67], [4.7, 1.58, 43.0], [4.7, 9.91, 42.98], [4.7, 4.09, 41.11], [4.7, 2.17, 41.12], [3.09, 1.55, 40.3], [3.09, 9.88, 40.32], [6.31, 4.1, 38.52], [6.31, 2.16, 38.51], [4.7, 1.53, 37.66], [4.7, 9.87, 37.67], [4.7, 4.1, 35.88], [4.7, 2.16, 35.87], [3.1, 1.53, 35.02], [3.09, 9.87, 35.04], [6.31, 4.1, 33.25], [6.31, 2.16, 33.23], [4.7, 1.53, 32.38], [4.7, 9.87, 32.4], [4.71, 4.11, 30.56], [4.71, 2.17, 30.61], [3.09, 1.58, 29.79], [3.09, 9.91, 29.96], [6.29, 4.11, 27.78], [6.32, 2.19, 27.99], [4.67, 1.54, 27.25], [4.62, 9.93, 27.34], [6.31, 9.13, 43.52], [6.31, 7.36, 43.67], [4.7, 6.72, 43.0], [4.7, 4.77, 42.98], [4.7, 9.23, 41.11], [4.7, 7.31, 41.12], [3.09, 6.69, 40.3], [3.09, 4.74, 40.32], [6.31, 9.24, 38.52], [6.31, 7.3, 38.51], [4.7, 6.67, 37.66], [4.7, 4.73, 37.67], [4.7, 9.24, 35.88], [4.7, 7.3, 35.87], [3.1, 6.67, 35.02], [3.09, 4.73, 35.04], [6.31, 9.24, 33.25], [6.31, 7.3, 33.23], [4.7, 6.67, 32.38], [4.7, 4.73, 32.4], [4.73, 9.24, 30.65], [4.7, 7.29, 30.59], [3.09, 6.62, 29.75], [3.09, 4.71, 29.68], [6.31, 9.19, 27.93], [6.29, 7.27, 27.89], [4.69, 6.71, 26.97], [4.7, 4.73, 26.84]], "relaxed_positions_A": [[5.11, 4.58, 6.73], [4.98, 7.46, 6.79], [6.4, 6.02, 6.89], [1.28, 4.58, 6.93], [1.47, 7.35, 7.13], [0.04, 2.8, 8.09], [3.25, 5.45, 8.08], [1.49, 8.95, 8.25], [4.61, 8.67, 8.26], [1.51, 0.54, 9.03], [4.76, 7.2, 9.62], [2.24, 3.08, 9.75], [5.59, 4.65, 9.86], [3.2, 1.33, 9.78], [0.09, 6.41, 10.04], [4.19, 9.87, 9.86], [0.97, 8.21, 10.1], [4.91, 2.13, 10.49], [1.82, 5.62, 10.59], [3.2, 7.76, 11.59], [6.4, 0.08, 11.41], [4.83, 3.86, 11.51], [1.64, 3.85, 11.5], [4.71, 5.62, 12.46], [1.49, 2.09, 12.46], [5.48, 8.19, 13.01], [2.27, 9.8, 13.01], [0.0, 6.43, 13.12], [3.21, 1.29, 13.12], [0.95, 4.66, 13.23], [4.16, 3.05, 13.23], [1.72, 7.23, 13.78], [4.93, 0.48, 13.78], [6.43, 2.57, 14.73], [3.21, 5.14, 14.73], [1.61, 9.0, 14.73], [4.82, 9.0, 14.73], [1.49, 0.48, 15.67], [4.71, 7.23, 15.67], [2.27, 3.05, 16.22], [5.48, 4.66, 16.22], [3.21, 1.29, 16.33], [0.0, 6.43, 16.33], [4.16, 9.8, 16.45], [0.95, 8.19, 16.45], [4.93, 2.09, 16.99], [1.72, 5.62, 16.99], [3.21, 7.71, 17.94], [0.0, 0.0, 17.94], [4.82, 3.86, 17.94], [1.61, 3.86, 17.94], [4.71, 5.62, 18.89], [1.49, 2.09, 18.89], [5.48, 8.19, 19.43], [2.27, 9.8, 19.43], [0.0, 6.43, 19.55], [3.21, 1.29, 19.55], [0.95, 4.66, 19.66], [4.16, 3.05, 19.66], [1.72, 7.23, 20.21], [4.93, 0.48, 20.21], [6.41, 2.51, 21.18], [3.18, 4.88, 21.21], [1.52, 9.0, 21.13], [4.8, 9.02, 21.11], [1.36, 0.42, 22.2], [4.75, 7.13, 21.76], [1.87, 3.06, 22.95], [4.67, 5.21, 23.56], [3.03, 1.4, 22.8], [6.16, 6.42, 23.01], [4.13, 9.94, 22.8], [0.72, 8.17, 22.75], [4.64, 2.57, 23.08], [1.32, 5.56, 23.88], [3.02, 7.36, 23.57], [6.27, 10.16, 24.46], [4.72, 3.64, 24.81], [1.48, 3.81, 24.85], [1.52, 1.92, 25.47], [1.54, 7.85, 25.58], [3.09, 9.13, 26.01], [4.73, 1.82, 25.55], [4.59, 7.77, 25.51], [3.09, 3.99, 43.52], [3.09, 2.22, 43.67], [1.49, 1.58, 43.0], [1.49, 9.91, 42.98], [1.49, 4.09, 41.11], [1.49, 2.17, 41.12], [6.31, 1.55, 40.3], [6.31, 9.88, 40.32], [3.09, 4.1, 38.52], [3.09, 2.16, 38.51], [1.49, 1.53, 37.66], [1.49, 9.87, 37.67], [1.49, 4.1, 35.88], [1.49, 2.16, 35.87], [6.31, 1.53, 35.02], [6.31, 9.87, 35.04], [3.09, 4.1, 33.25], [3.09, 2.16, 33.23], [1.49, 1.53, 32.38], [1.49, 9.87, 32.4], [1.48, 4.11, 30.56], [1.48, 2.18, 30.61], [6.32, 1.55, 29.75], [6.31, 9.86, 29.74], [3.1, 4.13, 27.79], [3.1, 2.23, 28.01], [1.53, 1.57, 27.17], [1.59, 9.96, 27.32], [3.09, 9.13, 43.52], [3.09, 7.36, 43.67], [1.49, 6.72, 43.0], [1.49, 4.77, 42.98], [1.49, 9.23, 41.11], [1.49, 7.31, 41.12], [6.31, 6.69, 40.3], [6.31, 4.74, 40.32], [3.09, 9.24, 38.52], [3.09, 7.3, 38.51], [1.49, 6.67, 37.66], [1.49, 4.73, 37.67], [1.49, 9.24, 35.88], [1.49, 7.3, 35.87], [6.31, 6.67, 35.02], [6.31, 4.73, 35.04], [3.09, 9.24, 33.25], [3.09, 7.3, 33.23], [1.49, 6.67, 32.38], [1.49, 4.73, 32.4], [1.46, 9.23, 30.65], [1.48, 7.29, 30.58], [6.3, 6.66, 29.69], [6.3, 4.73, 29.65], [3.1, 9.2, 28.31], [3.09, 7.24, 27.99], [1.48, 6.73, 26.99], [1.47, 4.74, 26.87], [6.3, 3.99, 43.52], [6.3, 2.22, 43.67], [4.7, 1.58, 43.0], [4.7, 9.91, 42.98], [4.7, 4.09, 41.11], [4.7, 2.17, 41.12], [3.09, 1.55, 40.3], [3.09, 9.88, 40.32], [6.31, 4.1, 38.52], [6.31, 2.16, 38.51], [4.7, 1.53, 37.66], [4.7, 9.87, 37.67], [4.7, 4.1, 35.88], [4.7, 2.16, 35.87], [3.09, 1.53, 35.02], [3.09, 9.87, 35.04], [6.31, 4.1, 33.25], [6.31, 2.16, 33.23], [4.7, 1.53, 32.38], [4.7, 9.87, 32.4], [4.71, 4.11, 30.56], [4.71, 2.17, 30.6], [3.09, 1.59, 29.79], [3.09, 9.92, 29.96], [6.29, 4.11, 27.78], [6.32, 2.18, 27.98], [4.67, 1.54, 27.24], [4.62, 9.93, 27.34], [6.3, 9.13, 43.52], [6.3, 7.36, 43.67], [4.7, 6.72, 43.0], [4.7, 4.77, 42.98], [4.7, 9.23, 41.11], [4.7, 7.31, 41.12], [3.09, 6.69, 40.3], [3.09, 4.74, 40.32], [6.31, 9.24, 38.52], [6.31, 7.3, 38.51], [4.7, 6.67, 37.66], [4.7, 4.73, 37.67], [4.7, 9.24, 35.88], [4.7, 7.3, 35.87], [3.09, 6.67, 35.02], [3.09, 4.73, 35.04], [6.31, 9.24, 33.25], [6.31, 7.3, 33.23], [4.7, 6.67, 32.38], [4.7, 4.73, 32.4], [4.73, 9.24, 30.65], [4.7, 7.29, 30.58], [3.09, 6.62, 29.75], [3.09, 4.71, 29.67], [6.31, 9.19, 27.93], [6.3, 7.27, 27.9], [4.69, 6.72, 26.97], [4.7, 4.73, 26.84]], "largest_force_eV_per_A": 0.036}, "notes_on_the_results": {"warnings": ["Alone, the slab of BaAu₂O₄ has states deep in its gap, as a face that isn't fully reconstructed does. Its bare levels, the dipole and the work may therefore be far from a real surface's, and so may the line-up where the crystals hardly bond.", "The joined cell has next to no gap in r²SCAN, so the offsets depend on how the states there are filled.", "The joined cell has rearranged, moving an atom of O in BaAu₂O₄ by 3.2 Å, and another search could end elsewhere.", "The crystals have begun to react or mix, and the values include that. These atoms have lost at least half of their shortest bonds to their own crystal, and are bonded to the other: 2 O of BaAu₂O₄ (from Au to Al) and 1 Au of BaAu₂O₄ (from O to N).", "Alone, the slab of BaAu₂O₄ has rearranged, moving an atom of O by 1.4 Å. Its bare levels are that slab's, and the work is measured against it."]}, "run_times": ["structure search with the learned potential PET-MAD and D3 (196 atoms): 757 s on 16 vCPUs (AMD EPYC).", "r²SCAN+rVV10 potentials and edges of a bulk crystal in our DFT code, 2 runs (4 to 14 atoms): 4 to 7 s each on 16 vCPUs (AMD EPYC).", "HSE06 band edges of a bulk crystal in our DFT code, 2 runs (4 to 14 atoms): 8 to 18 s each on 16 vCPUs (Intel Xeon).", "r²SCAN+rVV10 relaxation of a slab in our DFT code, 7 runs (84 to 196 atoms): 54 to 1,303 s each on 16 vCPUs (AMD EPYC).", "r²SCAN+rVV10 single point of a slab in our DFT code, 7 runs (84 to 196 atoms): 37 to 333 s each on 16 vCPUs (AMD EPYC)."]}